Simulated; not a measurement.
{"material": "I4₁/amd YSi₂(001) on P4/nmm LaSF(001)", "family": "metals on semiconductors and insulators", "design": {"substrate": "LaSF", "film": "YSi2", "fit": 1}, "method": "One abrupt interface between two stoichiometric slabs in vacuum, at 0 K, with the film strained to the substrate. Indices are on the axes of each space group's standard setting. Each crystal was relaxed beforehand in r²SCAN+rVV10 in VASP. The learned potential PET-MAD ranked its faces and endings, and with D3 chose the arrangement, and but for magnetic metals and some other magnets set the film's thinning and inner displacements and each slab's far face, which DFT holds as they are. r²SCAN+rVV10 in our DFT code (PAW, 480 eV, dipole correction) relaxed up to 6 Å on each side of the interface, and the same atoms of each slab alone, for up to three pairs of endings. The values are those of the pair with the highest work of separation less the cost of its two cuts, which is the potential's less what the bare slabs gain in DFT. Band edges are those of the unstrained bulk crystals in HSE06, plus any spin–orbit shift from r²SCAN in VASP, lined up by the atoms' potentials in each slab's middle, and followed to the interface along any field there.", "check_against_measurements": {"summary": "The barriers were compared with published measurements on 249 pairs, whatever face was measured and with a pair's two barriers related by its measured gap, and were 0.45 eV off for electrons and 0.53 for holes (root mean square), with the largest misses on wide gaps. Their differences between two substrates under one metal beat predicting none, though for electrons only narrowly without the gaps of over 5 eV, but those between two metals on one substrate didn't: they were 0.44 eV off against 0.38, though 70% of those measured at 0.2 eV or more had the right sign. The works were compared with those of 62 pairs, mostly from liquid drops on ceramics or glass and then raised by 28% (the median by which the solid metals' calculated surface energies exceed their liquids' measured surface tensions), and were 0.76 J/m² too high on average, most of all on nitrides, SiC and diamond, and their differences were worse than predicting none (1.04 against 0.54 J/m²). The dipole is unchecked. Where two metals' barriers were calculated to differ by 0.65 eV or more, the measured difference was typically a third of that, so a ranking of metals is the calculation's, and may not hold in real contacts. The 25 electron barriers that were calculated at 0.6 eV or less, with 1.5 eV or more for holes, were 0.5 eV too low on average. About a fifth of the library was added after this comparison: most of its magnets, ordered alloys and semimetals, every crystal of over 24 atoms, and those with Pr, Nd or a noble gas. Eleven electron barriers with those metals, seven of them Cr's, were then 0.77 eV off, or 0.43 without Cr on BN, which was 2.2 eV too low. Three more were stopped unfinished.", "properties": {"electron barrier": {"bar": "missed, with an error in a change of substrate of 0.63 eV, against a bar of 0.40 and 1.31 for predicting no change", "least_change_taken_as_resolved": "0.65 eV"}, "hole barrier": {"bar": "missed, with an error in a change of substrate of 0.80 eV, against a bar of 0.40 and 1.71 for predicting no change", "least_change_taken_as_resolved": "0.8 eV"}}, "failed": {"a barrier's change between two metals on one substrate": "an error of 0.44 eV, against a bar of 0.40 and 0.38 for predicting no change", "work of separation": "an error in a change of 1.04 J/m², against a bar of 0.45 and 0.54 for predicting no change"}}, "known_limit": "Against measurements of liquid metals on crystals with a gap, this method's works of separation did worse than predicting no change. They are those of ideal, clean faces, and can be many times the measured ones, above all on diamond, SiC and nitrides.", "warnings": ["Nothing tests how far the two crystals would react in time, or whether this interface could be grown. Other faces, endings or oxygen contents can give very different values."], "caution": "Some of these results are doubtful; see the notes after them.", "substrate": {"formula": "LaSF", "space_group": "P4/nmm", "lattice_lengths_A": [4.039, 4.039, 6.932], "face": "(001)", "cells_in_the_ending": 1, "outer_planes_before_relaxing": "S, La at 0.8 Å, F₂ at 2.4 Å", "on_the_relaxed_bare_face": "each element's outermost atom lies at a depth of 0.0 Å for S, 0.9 Å for La and 2.5 Å for F", "hse06_gap_eV": 2.35, "r2scan_rvv10_gap_without_spin_orbit_coupling_eV": 1.82, "spin_orbit_coupling_included": true, "bare_ionisation_energy_eV": 7.01, "bare_electron_affinity_eV": 4.66}, "film": {"formula": "YSi2", "space_group": "I4_1/amd", "lattice_lengths_A": [3.953, 3.953, 14.593], "face": "(001)", "cells_in_the_ending": 1, "outer_planes_before_relaxing": "Si, Y at 1.2 Å, Si at 2.4 Å", "on_the_relaxed_bare_face": "each element's outermost atom lies at a depth of 0.0 Å for Si and 1.1 Å for Y", "note": "The lattice lengths are the unstrained crystal's, and the bare levels the strained film's.", "bare_work_function_eV": 4.57}, "fit": "1 cell of YSi₂(001) on 1 of LaSF(001), with [100] along [100], in 16.3 Å² and 30 atoms; the film is strained by +2.2% and +2.2% in the plane and −3.3% along its normal", "values": {"electron_barrier_eV": 0.0, "hole_barrier_eV": 2.35, "work_of_separation_J_per_m2": 0.97, "shortest_distance_across_A": 2.81, "interface_dipole_eV": -0.09}, "standard_errors": {"electron_barrier_eV": 0.2, "hole_barrier_eV": 0.2, "interface_dipole_eV": 0.2}, "definitions": {"electron_barrier_eV": "The substrate's conduction edge less the Fermi level.", "hole_barrier_eV": "The Fermi level less the substrate's valence edge.", "work_of_separation_J_per_m2": "The energy to part the interface into two relaxed slabs, with the film still strained.", "shortest_distance_across_A": "The shortest distance between an atom of the substrate and one of the film.", "interface_dipole_eV": "How far joining raises the film's levels against the substrate's, from where a common vacuum level puts them.", "standard_errors": "Rough allowances for tied endings, a field in a slab, charge in r²SCAN's bands or a semimetal's gap on the k-mesh. They aren't statistical, and leave out the method's own error."}, "search": ["the learned potential PET-MAD, with D3's dispersion, relaxed 32 placings, and has a work of separation of 1.03 J/m² for this one", "LaSF ends, before relaxing and in one cell of its face, in S, La at 0.8 Å, F₂ at 2.4 Å", "YSi₂ ends, before relaxing and in one cell of its face, in Si, Y at 1.2 Å, Si at 2.4 Å"], "other_endings": [], "bonding": "shortest distance across 2.81 Å (Y–S, the film's atom first); contacts within 1.17 times their covalent radii and 0.7 Å of both atoms' shortest: Y–S 6.1 per nm² at 2.81 Å, Si–La 6.1 per nm² at 3.08 Å", "structure": {"cell_A": [[4.039, 0.0, 0.0], [0.0, 4.039, 0.0], [0.0, 0.0, 48.0]], "symbols": "S La F F La S S La F F La S S La F F La S Si Y Si Si Y Si Si Y Si Si Y Si", "substrate_atoms": 18, "positions_from_the_learned_potential_A": [[2.02, 0.0, 7.16], [0.0, 2.01, 8.05], [0.01, 4.03, 9.67], [2.02, 2.02, 9.67], [2.02, 4.04, 11.28], [0.0, 2.02, 12.1], [2.02, 0.0, 14.2], [0.0, 2.02, 15.03], [0.0, 0.0, 16.62], [2.02, 2.02, 16.62], [2.02, 0.0, 18.21], [0.0, 2.02, 19.03], [2.02, 0.0, 21.14], [0.0, 2.02, 21.93], [0.0, 4.04, 23.58], [2.02, 2.02, 23.58], [2.02, 4.04, 25.15], [4.03, 2.02, 26.03], [2.02, 2.03, 40.84], [0.0, 0.01, 39.77], [2.02, 2.04, 38.57], [0.01, 2.03, 37.37], [2.03, 0.02, 36.19], [0.01, 2.04, 35.08], [0.01, 0.02, 33.9], [2.03, 2.04, 32.79], [0.0, 0.02, 31.62], [2.02, 0.01, 30.45], [4.03, 2.02, 28.82], [2.01, 4.04, 28.23]], "relaxed_positions_A": [[2.02, 0.0, 7.16], [0.0, 2.01, 8.05], [0.01, 4.03, 9.67], [2.02, 2.02, 9.67], [2.02, 4.04, 11.28], [0.0, 2.02, 12.1], [2.02, 0.0, 14.2], [0.0, 2.02, 15.03], [0.0, 0.0, 16.62], [2.02, 2.02, 16.62], [2.02, 0.0, 18.21], [0.0, 2.02, 19.03], [2.02, 0.0, 21.14], [-0.0, 2.02, 21.96], [-0.0, 4.04, 23.55], [2.02, 2.02, 23.55], [2.02, 4.04, 25.15], [4.04, 2.02, 25.99], [2.01, 2.03, 40.84], [-0.0, 0.01, 39.77], [2.02, 2.03, 38.56], [0.0, 2.03, 37.37], [2.03, 0.01, 36.19], [0.01, 2.03, 35.08], [0.0, 0.01, 33.9], [2.02, 2.03, 32.83], [0.0, 0.02, 31.65], [2.02, -0.0, 30.45], [4.03, 2.02, 28.8], [2.02, 4.04, 28.22]], "largest_force_eV_per_A": 0.028}, "notes_on_the_results": {"warnings": ["The Fermi level has reached r²SCAN's own conduction band, whose carriers hold it back, so the barriers are less sure. The edges are read just behind the relaxed atoms."]}, "run_times": ["structure search with the learned potential PET-MAD and D3 (30 atoms): 90 s on 16 vCPUs (AMD EPYC).", "r²SCAN+rVV10 potentials and edges of a bulk crystal in our DFT code (6 atoms): 9 s on 16 vCPUs (Intel Xeon).", "HSE06 band edges of a bulk crystal in our DFT code (6 atoms): 19 s on 16 vCPUs (Intel Xeon).", "r²SCAN+rVV10 relaxation of a slab in our DFT code, 3 runs (12 to 30 atoms): 17 to 34 s each on 16 vCPUs (AMD EPYC).", "r²SCAN+rVV10 single point of a slab in our DFT code, 3 runs (12 to 30 atoms): 6 to 28 s each on 16 vCPUs (AMD EPYC, Intel Xeon)."]}